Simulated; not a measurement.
{"reaction": "Rh(CH2CHCH2)3 + Si2Cl6 → Rh(CH2CHCH2)2(SiCl3) + SiCl3CH2CHCH2", "what": "Silylation in the gas: CH2CHCH2 on Rh changes places with SiCl3 on the Si of Si2Cl6.", "abbreviations": {"CH2CHCH2": "allyl"}, "about": "One reaction of two uncharged molecules in the gas. The first is a precursor for atomic layer or chemical vapour deposition, a fragment of one or the product of its earlier exchanges, and the other a co-reactant, etchant, by-product or radical that it may meet. Such reactions run where doses overlap, and are only analogues of those on a surface. The reaction was listed by rule, so the same pair may react faster in another way, and its molecules may never have been made. Each is taken as a monomer, though some, such as BH3 and many of Al's, dimerise. Formulas show which atoms are joined, and no multiple bonds.", "method": {"program": "PySCF 2.15.1, in Gaussian basis sets with density fitting. Elements beyond Kr have scalar-relativistic core potentials, and lighter ones no relativity.", "search": "The learned potential OrbMol-v2 searched each molecule's shapes, conformers and spins. It sought the path from random guesses with the bonds half made, and by drawing the free molecules together, and followed each saddle down on both sides. Isomers of one complex are taken to interconvert freely.", "structures": "The lowest few forms of each molecule and the lowest path's saddles were relaxed in ωB97X-D3(BJ), in def2-TZVP with def2-SVP on C and H. So were that path's intermediates, and the reactants' complex and the deepest one where the potential binds them by over 34 kJ/mol, in one whole spin. That functional also gave the harmonic vibrations (by finite differences), the dipoles, the Mayer bond orders and the Hirshfeld charges, whose free atoms are spherical, spin-restricted Hartree–Fock ones.", "energies": "Single points on those structures in def2-TZVPD, with no counterpoise correction. ωB97M-V is the main method, and each molecule has the spin that is lowest in it. Open shells are unrestricted, and so is a singlet saddle, pair's complex or molecule with a partly filled d shell, where ωB97X-D3(BJ) finds that lower. Those states were tested for stability only in that functional, from which the others start. The d⁰ molecules of Cr, Ru and Os were tested too, unless a doubt says otherwise, but are taken as open shells only where all four functionals prefer that by 8 kJ/mol or more, since exact exchange favours it. Other singlet molecules are restricted and untested. r²SCAN has no exact exchange, and usually puts barriers too low. Spin–orbit coupling is left out, but for the levels of free O, OH and halogen atoms, which are from separate first-order PBE0 runs in our DFT code.", "thermal_terms": "Ideal gases at 1 bar, of rigid rotors with unscaled harmonic vibrations, each in one conformer. The entropy of modes under about 100 cm⁻¹ is damped by Grimme's formula. All the methods share these terms.", "rates": "Transition-state theory from the free reactants over each saddle, with Eckart's tunnelling. That is in series with their meeting, as hard spheres 5 Å across, and with the products' parting, by detailed balance with such a meeting (or for a single product, with its falling apart at kT/h). They're forward rates, in the limit of high pressure, with any complex in a steady state. An error of 10 kJ/mol changes one eightfold at 300 °C. The shared entropies' error can be tenfold too, and isn't in the spread."}, "known_errors": ["Against measurements on small molecules, ωB97M-V missed three of our five marks. Its reaction enthalpies are off by 7 kJ/mol on average (8%) in 27 cases with no transition metal, which passed, and by 20 (24%) in 14 with one, which missed. Its 16 rates of abstraction are off threefold on average, which passed. Its 12 other rates are off twentyfold, and their changes between like cases by 106%, which missed. The worst are its only two of transition metals: Ti(NMe2)4 with NH3 is ten million times too slow, for no known reason, and Fe(CO)4 with H2, which changes spin, 20,000 times too fast. Its 20 activation energies are off by 7 kJ/mol (42%), which missed. In that order CCSD(T), which lacks that Ti case, is off by 6%, 16%, elevenfold, eightfold and 21%. Four more cases have no calculated rate. Nearly all the rates are of silanes and germanes, and none is of Mo, W, Ru, Rh or Ir, nor of an exchange between centres, a silylation, an addition to an oxo or a transfer of O.", "In 47 random cases with a rate, most of them small, a separate search from other random starts gave one over ten times higher in 1 (2%), by 300,000 times, and over ten times lower in 2.", "DFT refines only the potential's lowest saddle for a stage, unless that fails. "], "molecules": {"Rh(CH2CHCH2)3": {"spin": "singlet", "reacting_bonds": ["Rh–C 2.13 Å, order 0.49; summed over that group's 3 donor atoms, 1.77"], "charges_e": ["Rh +0.39"], "dipole_D": 0.42, "symmetry_number": 1}, "Si2Cl6": {"spin": "singlet", "reacting_bonds": ["Si–Si 2.31 Å, order 0.90"], "charges_e": ["Si +0.24"], "dipole_D": 0.0, "symmetry_number": 6}, "Rh(CH2CHCH2)2(SiCl3)": {"spin": "singlet", "reacting_bonds": ["Rh–Si 2.24 Å, order 0.95"], "charges_e": ["Rh +0.23"], "dipole_D": 5.08, "symmetry_number": 1}, "SiCl3CH2CHCH2": {"spin": "singlet", "reacting_bonds": ["Si–C 1.85 Å, order 1.10"], "charges_e": ["Si +0.36"], "dipole_D": 1.86, "symmetry_number": 1}}, "reaction_enthalpy_at_298_K_kJ_mol": {"ωB97M-V": -115.4, "PW6B95-D3(BJ)": -107.1, "PBE0-D3(BJ)": -100.6, "r²SCAN-D4": -89.5, "range": "25.9 kJ/mol, 25% of their mean size", "signs": "agree"}, "of_which_zero_point_kJ_mol": -0.9, "reaction_entropy_at_298_K_J_mol_K": 23.2, "ωB97M-V_reaction_free_energy_at_1_bar_kJ_mol": {"100 °C": -124.0, "200 °C": -126.3, "300 °C": -128.6, "400 °C": -130.9}, "paths": [{"whole_spin": "singlet", "tries": 272, "path": "The lowest found. A lower one may exist.", "stages": [{"saddle_between": "the reactants' complex and the products' complex, by descents on the potential, whose saddle is like this one", "imaginary_mode_cm-1": "116i", "enthalpy_over_the_free_reactants_at_298_K_kJ_mol": {"ωB97M-V": 106.9, "PW6B95-D3(BJ)": 103.7, "PBE0-D3(BJ)": 117.6, "r²SCAN-D4": 136.0, "range": "32.3 kJ/mol, 28% of their mean size", "signs": "agree"}, "of_which_zero_point_kJ_mol": 5.5, "entropy_at_298_K_J_mol_K": -194.3, "parting": ["Rh–C 2.40 Å, order 0.39; summed over that group's 3 donor atoms, 0.71", "Si–Si 2.88 Å, order 0.48"], "forming": ["Rh–Si 3.62 Å, order 0.07", "Si–C 1.88 Å, order 1.05"], "charge_on_the_first_reactants_atoms_e": 0.58, "structure_Å": "Rh 0.00 0.00 0.00; C 0.52 1.24 1.57; H 1.23 0.71 2.22; H 0.83 2.26 1.31; C -0.88 0.96 1.70; H -1.63 1.71 1.43; C -1.25 -0.37 1.88; H -2.28 -0.68 1.69; H -0.63 -1.03 2.48; C 0.82 -2.92 -1.28; H 1.59 -3.67 -1.52; H 0.55 -2.43 -2.22; C 1.45 -1.96 -0.31; H 2.38 -1.48 -0.64; C 1.12 -1.86 1.01; H 1.79 -1.33 1.70; H 0.37 -2.51 1.45; C -0.80 1.65 -1.09; H -1.15 2.55 -0.57; H -1.54 1.15 -1.72; C 0.57 1.54 -1.42; H 1.30 2.28 -1.04; C 1.02 0.32 -1.93; H 0.35 -0.26 -2.58; H 2.09 0.14 -2.05; Cl 0.51 -5.39 0.37; Si -0.65 -3.95 -0.69; Cl -1.98 -3.65 0.87; Cl -1.32 -5.11 -2.24; Si -2.41 -1.98 -1.84; Cl -4.08 -3.06 -2.47; Cl -3.41 -0.44 -0.74; Cl -1.89 -0.92 -3.62"}], "lowest_complexes_found": [{"what": "the products' complex", "enthalpy_over_the_free_reactants_at_298_K_kJ_mol": {"ωB97M-V": -157.6, "PW6B95-D3(BJ)": -144.1, "PBE0-D3(BJ)": -146.6, "r²SCAN-D4": -137.1, "range": "20.5 kJ/mol, 14% of their mean size", "signs": "agree"}, "entropy_at_298_K_J_mol_K": -196.9, "parting": ["Rh–C 2.23 Å, order 0.56; summed over that group's 3 donor atoms, 1.06", "Si–Si 5.06 Å, order 0.00"], "forming": ["Rh–Si 2.30 Å, order 0.86", "Si–C 1.85 Å, order 1.10"], "charge_on_the_first_reactants_atoms_e": 0.21}]}], "rates": {"°C": [100, 200, 300, 400], "log10_rate_constant_cm3_per_molecule_and_s": {"ωB97M-V": [-31.7, -28.4, -26.3, -24.8], "PW6B95-D3(BJ)": [-31.2, -28.1, -26.0, -24.6], "PBE0-D3(BJ)": [-33.1, -29.6, -27.3, -25.6], "r²SCAN-D4": [-35.7, -31.6, -29.0, -27.1], "range": [4.5, 3.5, 3.0, 2.5]}, "ωB97M-V_log10_chance_per_collision": [-22.0, -18.8, -16.7, -15.2], "ωB97M-V_limited_at_300_°C_by": "a saddle", "ωB97M-V_tunnelling_factor_at_the_highest_saddle": [1.0, 1.0, 1.0, 1.0]}, "doubts": ["Some of these results are doubtful; see the notes after them."], "notes_on_the_results": {"doubts": ["On the potential the singlet saddle's descent towards the reactants stops in a strained form, about 53 kJ/mol over them. The way between the two wasn't sought, so the barrier may be higher."]}, "run_times": ["search over shapes, conformers and spins, with the learned potential OrbMol-v2 (25 atoms): 241 s on 16 vCPUs (AMD EPYC).", "ωB97X-D3(BJ) relaxations and vibrations, and single points in four functionals, in PySCF, 3 runs (8 to 25 atoms): 479 to 2,402 s each on 8 vCPUs (AMD EPYC).", "search over shapes, conformers and spins, with the learned potential OrbMol-v2, 3 runs (8 to 21 atoms): 23 to 131 s each on 4 vCPUs (AMD EPYC, Intel Xeon).", "ωB97X-D3(BJ) relaxations and vibrations, and single points in four functionals, in PySCF (21 atoms): 3,079 s on 16 vCPUs (Intel Xeon).", "search for a reaction's path, with the learned potential OrbMol-v2, 2 runs (33 atoms): 3,086 to 3,371 s each on 16 vCPUs (AMD EPYC).", "ωB97X-D3(BJ) saddle search and vibrations, and single points in four functionals, in PySCF (33 atoms): 9,723 s on 32 vCPUs (AMD EPYC).", "ωB97X-D3(BJ) relaxation of a complex, its vibrations, and single points in four functionals, in PySCF (33 atoms): 11,498 s on 32 vCPUs (Intel Xeon)."]}